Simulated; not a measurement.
{"formula": "K6EuBr8", "space_group": "Fm-3m", "property": "effective masses", "method": {"name": "r²SCAN+rVV10 without spin–orbit coupling or phonons, as the bare bands' conductivity masses, averaged over each edge's carriers at 300 K", "program": "The DFT code and BoltzTraP2 26.3.1", "known_error": "We have no test on magnets or on bands as narrow as its holes', whose masses depend strongly on the functional, and whose real carriers often hop as small polarons."}, "notes": ["The distance to the next band is the least at one k-point, among the states within 0.1 eV of the edge.", "A density-of-states mass is that of one band with both spins which would hold as many carriers.", "Spin–orbit coupling on its heavy atoms can change the masses markedly.", "Spin–orbit coupling splits a degenerate valence top, and in our tests on nine cubic crystals made the holes' density-of-states mass 1.8 times lighter.", "The moments are held in their order, which a real crystal may have lost at 300 K. Another order, even of nearly the same energy, can halve or double a heavy mass.", "Values are capped at 50 mₑ. A heavier mass is only rough, and the interpolation's noise can make it far too light.", "r²SCAN+rVV10 puts europium's filled 4f states too high, so the holes here may be theirs where a real crystal's aren't.", "The remaining notes are on the crystal's structure and ground state.", "r²SCAN can make the volume of a compound of divalent Eu 5% too small.", "r²SCAN puts europium's filled 4f states too high, so the real gap may be much wider than r²SCAN's.", "r²SCAN+rVV10 can choose the wrong magnetic order, or give one to a crystal that really has none."], "caution": "Some of these results are doubtful; see the notes after them.", "values": {"electron_mass_mₑ": 0.4, "electron_density_of_states_mass_mₑ": 0.26, "effective_density_of_conduction_states_at_300_K_per_cm3": 3.4e+18, "conduction_bottom_at": "Γ", "distance_to_the_next_conduction_band_of_its_spin_eV": 0.63, "distance_to_the_conduction_bottom_of_the_other_spin_eV": 0.06, "hole_mass_mₑ": "over 50", "hole_density_of_states_mass_mₑ": 38, "effective_density_of_valence_states_at_300_K_per_cm3": 5.9e+21, "valence_top_at": "Γ", "distance_to_the_next_valence_band_of_its_spin_eV": 0.0, "distance_to_the_valence_top_of_the_other_spin_eV": "over 3"}, "structure": {"cell": {"a": 13.056}, "sites": [["K", "24d", 0, 0.25, 0.25], ["Eu", "4a", 0, 0, 0], ["Br", "8c", 0.25, 0.25, 0.25], ["Br", "24e", 0.2312, 0, 0]], "relaxed_in": "r²SCAN+rVV10", "starting_structure": "a guess, made by putting other elements into another crystal's structure, and relaxing or resizing it with learned potentials"}, "ground_state": {"method": "r²SCAN+rVV10", "program": "dft", "energy_above_hull_meV_per_atom": 18, "magnetic_order": "ferromagnetic", "kind_of_order_is_decided_in_this_method": false}, "notes_on_the_results": {"notes": ["Holes, whose edge lies at Γ: 1800 mₑ in all directions. Their density-of-states mass, that of one band with both spins which would hold as many carriers as all their valleys do, is 38.0 mₑ. Three bands of one spin meet at the edge, to within 5 meV. The other spin's edge lies about 3.95 eV lower.", "The gap of these bands, 1.19 eV, is well under HSE06's, 3.20, so their edges may be other states than the real ones, or have other shapes.", "A check of the slopes at some points suggests that the interpolation makes the holes about 12% too heavy.", "The remaining notes are on the crystal's structure and ground state.", "The magnetic order is undecided, since the lowest states are too close to rank with confidence. The spins lie 9.2 Å or more apart and hardly couple, so they would be paramagnetic at all but the lowest temperatures."]}, "run_times": {"this_property": ["r²SCAN+rVV10 single point with band energies, 6 runs (15 atoms, 4×4×4 k-mesh, spin-polarised): from 8 s (bands at 10 k-points) to 2.1 min (bands at 320 k-points) on 16 vCPUs, summing to 4.1 min.", "r²SCAN+rVV10 single point with band energies (15 atoms, 4×4×4 k-mesh, bands at 1 k-point, spin-polarised): 22 s on 4 vCPUs (Intel Xeon).", "BoltzTraP2, band interpolation and Boltzmann transport (15 atoms, 9 bands, 46 irreducible k-points): 7 s on 4 vCPUs (AMD EPYC).", "Together these used 68 vCPU-minutes."]}}